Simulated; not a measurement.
{"title": "A surface atom takes a neighbour's end group (the surface: Si(100)-(2×1), with one Br on each dimer atom; the site: 1; the atom's end groups: Br₃; the atom's bonds to the solid: 1; the earlier steps: 2 × Br₂; the group that moves: Br)", "sort": "a surface atom takes a neighbour's end group", "series": [{"series": "A surface atom takes a neighbour's end group (the atom's end groups: Br₃; the atom's bonds to the solid: 1; the earlier steps: 2 × Br₂; the group that moves: Br)", "what_changes": "the surface and its site", "here": "Si(100)-(2×1), with one Br on each dimer atom; site 1; (*Si)SiBr₃"}, {"series": "A surface atom takes a neighbour's end group (the surface: Si(100)-(2×1), with one X on each dimer atom; the site: 1; the atom's end groups: X₃; the atom's bonds to the solid: 1; the earlier steps: 2 × X₂; the group that moves: X)", "what_changes": "the halogen X", "here": "Br"}], "method": "The structures were to be converged with r²SCAN+rVV10 on a slab, in the DFT code, after any search for them with a learned potential.", "no_result": "The step wasn't searched, since the product of the earlier step (*Si)₂SiBr₂ + Br₂(g) → (*Si)SiBr₃ + *SiBr rearranged as it relaxed. ", "run_times": ["search for the lowest product with the learned potential PET-MAD and D3(BJ), 3 runs (82 to 84 atoms): 128 to 307 s each on 16 vCPUs (AMD EPYC, Intel Xeon).", "r²SCAN+rVV10 relaxation, with the learned potential PET-MAD choosing the steps, 7 runs (80 to 84 atoms): 28 to 39 s each on 16 vCPUs (AMD EPYC).", "r²SCAN+rVV10 single point, with a search for lower electronic states, 7 runs (80 to 84 atoms): 43 to 47 s each on 16 vCPUs (AMD EPYC).", "r²SCAN+rVV10 relaxation of a molecule in the DFT code, with the learned potential PET-MAD choosing the steps (2 atoms): 9 s on 8 vCPUs (AMD EPYC).", "r²SCAN+rVV10 single point of a molecule in the DFT code, with a search for lower electronic states (2 atoms): 12 s on 8 vCPUs (AMD EPYC)."]}